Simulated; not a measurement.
{"reaction": "Hf(N(CH3)2)3Cp + Si2H6 → Hf(N(CH3)2)2(SiH3)Cp + SiH3N(CH3)2", "what": "Silylation in the gas: N(CH3)2 on Hf changes places with SiH3 on the Si of Si2H6.", "abbreviations": {"Cp": "cyclopentadienyl, C5H5"}, "about": "One reaction of two uncharged molecules in the gas. The first is a precursor for atomic layer or chemical vapour deposition, a fragment of one or the product of its earlier exchanges, and the other a co-reactant, etchant, by-product or radical that it may meet. Such reactions run where doses overlap, and are only analogues of those on a surface. The reaction was listed by rule, so the same pair may react faster in another way, and its molecules may never have been made. Each is taken as a monomer, though some, such as BH3 and many of Al's, dimerise. Formulas show which atoms are joined, and no multiple bonds.", "method": {"program": "PySCF 2.15.1, in Gaussian basis sets with density fitting. Elements beyond Kr have scalar-relativistic core potentials, and lighter ones no relativity.", "search": "The learned potential OrbMol-v2 searched each molecule's shapes, conformers and spins. It sought the path from random guesses with the bonds half made, and by drawing the free molecules together, and followed each saddle down on both sides. Isomers of one complex are taken to interconvert freely.", "structures": "The lowest few forms of each molecule and the lowest path's saddles were relaxed in ωB97X-D3(BJ), in def2-TZVP with def2-SVP on C and H. So were that path's intermediates, and the reactants' complex and the deepest one where the potential binds them by over 34 kJ/mol, in one whole spin. That functional also gave the harmonic vibrations (by finite differences), the dipoles, the Mayer bond orders and the Hirshfeld charges, whose free atoms are spherical, spin-restricted Hartree–Fock ones.", "energies": "Single points on those structures in def2-TZVPD, with no counterpoise correction. ωB97M-V is the main method, and each molecule has the spin that is lowest in it. Open shells are unrestricted, and so is a singlet saddle, pair's complex or molecule with a partly filled d shell, where ωB97X-D3(BJ) finds that lower. Those states were tested for stability only in that functional, from which the others start. The d⁰ molecules of Cr, Ru and Os were tested too, unless a doubt says otherwise, but are taken as open shells only where all four functionals prefer that by 8 kJ/mol or more, since exact exchange favours it. Other singlet molecules are restricted and untested. r²SCAN has no exact exchange, and usually puts barriers too low. Spin–orbit coupling is left out, but for the levels of free O, OH and halogen atoms, which are from separate first-order PBE0 runs in our DFT code.", "thermal_terms": "Ideal gases at 1 bar, of rigid rotors with unscaled harmonic vibrations, each in one conformer. The entropy of modes under about 100 cm⁻¹ is damped by Grimme's formula. All the methods share these terms.", "rates": "Transition-state theory from the free reactants over each saddle, with Eckart's tunnelling. That is in series with their meeting, as hard spheres 5 Å across, and with the products' parting, by detailed balance with such a meeting (or for a single product, with its falling apart at kT/h). They're forward rates, in the limit of high pressure, with any complex in a steady state. An error of 10 kJ/mol changes one eightfold at 300 °C. The shared entropies' error can be tenfold too, and isn't in the spread."}, "known_errors": ["Against measurements on small molecules, ωB97M-V missed three of our five marks. Its reaction enthalpies are off by 7 kJ/mol on average (8%) in 27 cases with no transition metal, which passed, and by 20 (24%) in 14 with one, which missed. Its 16 rates of abstraction are off threefold on average, which passed. Its 12 other rates are off twentyfold, and their changes between like cases by 106%, which missed. The worst are its only two of transition metals: Ti(NMe2)4 with NH3 is ten million times too slow, for no known reason, and Fe(CO)4 with H2, which changes spin, 20,000 times too fast. Its 20 activation energies are off by 7 kJ/mol (42%), which missed. In that order CCSD(T), which lacks that Ti case, is off by 6%, 16%, elevenfold, eightfold and 21%. Four more cases have no calculated rate. Nearly all the rates are of silanes and germanes, and none is of Mo, W, Ru, Rh or Ir, nor of an exchange between centres, a silylation, an addition to an oxo or a transfer of O.", "In 47 random cases with a rate, most of them small, a separate search from other random starts gave one over ten times higher in 1 (2%), by 300,000 times, and over ten times lower in 2.", "DFT refines only the potential's lowest saddle for a stage, unless that fails. "], "molecules": {"Hf(N(CH3)2)3Cp": {"spin": "singlet", "reacting_bonds": ["Hf–N 2.05 Å, order 1.04"], "charges_e": ["Hf +0.63"], "dipole_D": 0.23, "symmetry_number": 1}, "Si2H6": {"spin": "singlet", "reacting_bonds": ["Si–Si 2.33 Å, order 0.95"], "charges_e": ["Si +0.20"], "dipole_D": 0.0, "symmetry_number": 6}, "Hf(N(CH3)2)2(SiH3)Cp": {"spin": "singlet", "reacting_bonds": ["Hf–Si 2.72 Å, order 0.91"], "charges_e": ["Hf +0.52"], "dipole_D": 3.8, "symmetry_number": 1}, "SiH3N(CH3)2": {"spin": "singlet", "reacting_bonds": ["Si–N 1.72 Å, order 1.11"], "charges_e": ["Si +0.34"], "dipole_D": 1.06, "symmetry_number": 1}}, "reaction_enthalpy_at_298_K_kJ_mol": {"ωB97M-V": 22.5, "PW6B95-D3(BJ)": 22.9, "PBE0-D3(BJ)": 24.7, "r²SCAN-D4": 30.7, "range": "8.2 kJ/mol, 33% of their mean size", "signs": "agree"}, "of_which_zero_point_kJ_mol": 3.9, "reaction_entropy_at_298_K_J_mol_K": 20.3, "ωB97M-V_reaction_free_energy_at_1_bar_kJ_mol": {"100 °C": 14.9, "200 °C": 13.0, "300 °C": 11.1, "400 °C": 9.2}, "paths": [{"whole_spin": "singlet", "tries": 200, "path": "The lowest found. A lower one may exist.", "stages": [{"saddle_between": "the reactants' complex and the products' complex, by descents in DFT", "imaginary_mode_cm-1": "231i", "enthalpy_over_the_free_reactants_at_298_K_kJ_mol": {"ωB97M-V": 72.4, "PW6B95-D3(BJ)": 53.1, "PBE0-D3(BJ)": 70.5, "r²SCAN-D4": 81.6, "range": "28.5 kJ/mol, 41% of their mean size", "signs": "agree"}, "of_which_zero_point_kJ_mol": 20.8, "entropy_at_298_K_J_mol_K": -236.1, "parting": ["Hf–N 2.38 Å, order 0.37", "Si–Si 2.56 Å, order 0.63"], "forming": ["Hf–Si 2.95 Å, order 0.44", "Si–N 1.85 Å, order 0.77"], "other_bonds_between_the_two": ["Hf–Si 2.89 Å, order 0.27", "Hf–H 2.43 Å, order 0.17"], "charge_on_the_first_reactants_atoms_e": 0.18, "structure_Å": "Hf 0.00 0.00 0.00; C 2.33 -1.38 1.71; H 3.04 -0.77 2.30; H 1.49 -1.65 2.36; H 2.85 -2.33 1.46; N 1.89 -0.68 0.52; C 3.02 -0.47 -0.37; H 2.74 0.14 -1.23; H 3.43 -1.43 -0.74; H 3.84 0.07 0.15; C 1.05 1.33 -2.63; H 1.20 0.26 -2.85; H 0.43 1.74 -3.44; H 2.04 1.82 -2.69; N 0.44 1.56 -1.32; C 0.19 2.99 -1.23; H -0.53 3.32 -2.01; H -0.21 3.29 -0.26; H 1.13 3.56 -1.39; C -2.22 -2.55 0.10; H -2.40 -2.58 1.19; H -2.48 -3.55 -0.31; H -2.89 -1.81 -0.35; N -0.82 -2.23 -0.18; C 0.03 -3.27 0.41; H -0.29 -4.28 0.09; H -0.02 -3.23 1.51; H 1.08 -3.13 0.10; C -1.54 1.64 1.13; H -2.05 2.36 0.50; C -0.27 1.80 1.74; H 0.38 2.67 1.68; C 0.01 0.61 2.46; H 0.92 0.43 3.03; C -1.06 -0.29 2.28; H -1.13 -1.29 2.69; C -2.02 0.35 1.45; H -2.98 -0.07 1.13; Si -0.46 -2.05 -1.99; H -0.85 -1.78 -3.42; H -0.19 -3.52 -2.17; H 0.87 -1.38 -1.80; Si -2.03 -0.03 -2.15; H -2.72 1.02 -1.33; H -3.16 -0.92 -2.55; H -1.57 0.62 -3.40"}]}], "rates": {"°C": [100, 200, 300, 400], "log10_rate_constant_cm3_per_molecule_and_s": {"ωB97M-V": [-28.7, -26.3, -24.7, -23.5], "PW6B95-D3(BJ)": [-26.0, -24.2, -22.9, -22.0], "PBE0-D3(BJ)": [-28.5, -26.1, -24.5, -23.3], "r²SCAN-D4": [-30.0, -27.3, -25.5, -24.2], "range": [4.0, 3.1, 2.6, 2.2]}, "ωB97M-V_log10_chance_per_collision": [-19.2, -16.8, -15.2, -14.1], "ωB97M-V_limited_at_300_°C_by": "a saddle", "ωB97M-V_tunnelling_factor_at_the_highest_saddle": [1.0, 1.0, 1.0, 1.0]}, "run_times": ["search over shapes, conformers and spins, with the learned potential OrbMol-v2, 2 runs (33 to 38 atoms): 180 to 230 s each on 16 vCPUs (AMD EPYC).", "ωB97X-D3(BJ) relaxations and vibrations, and single points in four functionals, in PySCF, 2 runs (33 to 38 atoms): 7,266 to 7,710 s each on 16 vCPUs (AMD EPYC).", "search over shapes, conformers and spins, with the learned potential OrbMol-v2, 2 runs (8 to 13 atoms): 16 to 20 s each on 4 vCPUs (AMD EPYC, Intel Xeon).", "ωB97X-D3(BJ) relaxations and vibrations, and single points in four functionals, in PySCF, 2 runs (8 to 13 atoms): 60 to 245 s each on 4 vCPUs (AMD EPYC).", "search for a reaction's path, with the learned potential OrbMol-v2 (46 atoms): 6,107 s on 16 vCPUs (AMD EPYC).", "ωB97X-D3(BJ) saddle search and vibrations, and single points in four functionals, in PySCF (46 atoms): 28,344 s on 32 vCPUs (AMD EPYC).", "search for a reaction's path, with the learned potential OrbMol-v2 (46 atoms): 3,988 s on 32 vCPUs (AMD EPYC)."]}